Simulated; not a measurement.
{"material": "Pnma SrTa₂O₆(100) on Pm-3m LaAlO₃(110)", "family": "junctions of semiconductors and insulators", "design": {"substrate": "LaAlO3 Pm-3m", "film": "SrTa2O6", "fit": 1}, "method": "One abrupt interface between two stoichiometric slabs in vacuum, at 0 K, with the film strained to the substrate. Indices are on the axes of each space group's standard setting. Each crystal was relaxed beforehand in r²SCAN+rVV10 in VASP. The learned potential PET-MAD ranked its faces and endings, and with D3 chose the arrangement, and but for magnetic metals and some other magnets set the film's thinning and inner displacements and each slab's far face, which DFT holds as they are. r²SCAN+rVV10 in our DFT code (PAW, 480 eV, dipole correction) relaxed up to 6 Å on each side of the interface, and the same atoms of each slab alone, for up to three pairs of endings. The values are those of the pair with the highest work of separation less the cost of its two cuts, which is the potential's less what the bare slabs gain in DFT. Band edges are those of the unstrained bulk crystals in HSE06, plus any spin–orbit shift from r²SCAN in VASP, lined up by the atoms' potentials in each slab's middle, and followed to the interface along any field there.", "check_against_measurements": {"summary": "The valence offsets were compared with published measurements on 103 pairs, whatever face was measured, and the conduction offsets on 40, many of them derived from measured gaps. They were 0.91 and 0.93 eV off (root mean square). Half of the valence offsets were within 0.38 eV, but 19 missed by over 1 eV, and the worst by 3.9 eV. Sorted afterwards, those with a face that is said to be made neutral by a partly filled plane, or with a warning of a field, did no better than predicting no change, and those with a gap of over 6 eV were about 1.2 eV off. The work and the dipole are unchecked. About a fifth of the library was added after this comparison: most of its magnets, ordered alloys and semimetals, every crystal of over 24 atoms, and those with Pr, Nd or a noble gas.", "properties": {"valence offset": {"bar": "missed, with a mean error in a change of 0.92 eV, against a bar of 0.35 and 1.76 for predicting no change", "least_change_taken_as_resolved": "0.95 eV"}, "conduction offset": {"bar": "missed, with a mean error in a change of 0.70 eV, against a bar of 0.35 and 1.42 for predicting no change", "least_change_taken_as_resolved": "0.95 eV"}}}, "warnings": ["Only those faces of SrTa₂O₆ that have small cells were tried, so it may have one of lower energy.", "Nothing tests how far the two crystals would react in time, or whether this interface could be grown. Other faces, endings or oxygen contents can give very different values."], "caution": "Some of these results are doubtful; see the notes after them.", "substrate": {"formula": "LaAlO3", "space_group": "Pm-3m", "lattice_lengths_A": [3.775, 3.775, 3.775], "face": "(110)", "cells_in_the_ending": 1, "outer_planes_before_relaxing": "O, LaAlO at 1.3 Å, O₂ at 2.7 Å (the cut goes through a plane of O₂, and leaves it partly filled, with O)", "on_the_relaxed_bare_face": "each element's outermost atom lies at a depth of 0.0 Å for O, 0.9 Å for La and 1.1 Å for Al", "hse06_gap_eV": 4.87, "r2scan_rvv10_gap_without_spin_orbit_coupling_eV": 4.0, "spin_orbit_coupling_included": true, "bare_ionisation_energy_eV": 7.39, "bare_electron_affinity_eV": 2.53}, "film": {"formula": "SrTa2O6", "space_group": "Pnma", "lattice_lengths_A": [11.004, 7.622, 5.608], "face": "(100)", "cells_in_the_ending": 1, "outer_planes_before_relaxing": "SrO₂, Ta₂O₂ at 1.3 Å, O₂ at 2.1 Å, O₂ at 2.9 Å", "on_the_relaxed_bare_face": "each element's outermost atom lies at a depth of 0.0 Å for O, 0.2 Å for Sr and 1.2 Å for Ta", "note": "The lattice lengths are the unstrained crystal's, and the bare levels the strained film's.", "hse06_gap_eV": 4.8, "r2scan_rvv10_gap_without_spin_orbit_coupling_eV": 3.81, "spin_orbit_coupling_included": true, "bare_ionisation_energy_eV": 7.33, "bare_electron_affinity_eV": 2.53}, "fit": "1 cell of SrTa₂O₆(100) on 2 of LaAlO₃(110), with [001] along [1-10], in 40.3 Å² and 142 atoms; the film is strained by −0.9% and −4.8% in the plane and +2.8% along its normal", "values": {"valence_offset_eV": -0.67, "conduction_offset_eV": -0.74, "work_of_separation_J_per_m2": 3.11, "shortest_distance_across_A": 1.93, "interface_dipole_eV": -0.73, "alignment": "staggered (type II), with the lower conduction edge in SrTa₂O₆ and the higher valence edge in LaAlO₃"}, "standard_errors": {}, "definitions": {"valence_offset_eV": "The film's valence edge less the substrate's.", "conduction_offset_eV": "The film's conduction edge less the substrate's.", "work_of_separation_J_per_m2": "The energy to part the interface into two relaxed slabs, with the film still strained.", "shortest_distance_across_A": "The shortest distance between an atom of the substrate and one of the film.", "interface_dipole_eV": "How far joining raises the film's levels against the substrate's, from where a common vacuum level puts them."}, "search": ["the learned potential PET-MAD, with D3's dispersion, relaxed 32 placings, and has a work of separation of 3.18 J/m² for this one", "LaAlO₃ ends, before relaxing and in one cell of its face, in O, LaAlO at 1.3 Å, O₂ at 2.7 Å (the cut goes through a plane of O₂, and leaves it partly filled, with O)", "SrTa₂O₆ ends, before relaxing and in one cell of its face, in SrO₂, Ta₂O₂ at 1.3 Å, O₂ at 2.1 Å, O₂ at 2.9 Å"], "other_endings": [], "bonding": "shortest distance across 1.93 Å (O–Al, the film's atom first); contacts within 1.17 times their covalent radii and 0.7 Å of both atoms' shortest: O–Al 5.0 per nm² at 1.93 Å, Ta–O 5.0 per nm² at 2.05 Å, Sr–O 7.4 per nm² at 2.50–2.53 Å, O–La 5.0 per nm² at 2.64–2.91 Å", "structure": {"cell_A": [[0.0, 5.338, 0.0], [-7.55, 0.0, 0.0], [0.0, 0.0, 53.76]], "symbols": "O La Al O O O La Al O O O La Al O O O La Al O O O La Al O O O La Al O O O La Al O O O La Al O O O La Al O O O La Al O O O La Al O O O La Al O O O La Al O O O La Al O O O O Sr O Ta Ta O O O O O O Ta Ta O Sr O O O O Sr O Ta Ta O O O O O O Ta Ta O Sr O O O O Sr O Ta Ta O O O O O O Ta Ta O Sr O O O O Sr O Ta Ta O O O O O O Ta Ta O Sr O O", "substrate_atoms": 70, "positions_from_the_learned_potential_A": [[-1.89, 4.32, 6.55], [-3.77, 5.28, 7.51], [-1.89, 2.82, 7.62], [-3.77, 2.53, 7.45], [-1.89, 1.28, 8.76], [-1.89, 3.9, 9.08], [-3.78, 2.65, 10.26], [-1.89, 0.0, 10.23], [-3.77, 0.02, 10.23], [-1.89, 4.06, 11.64], [-1.89, 1.38, 11.53], [-3.77, 0.0, 12.91], [-1.89, 2.67, 12.91], [-3.77, 2.67, 12.91], [-1.89, 1.33, 14.24], [-1.89, 4.0, 14.24], [-3.77, 2.67, 15.58], [-1.89, 0.0, 15.58], [-3.77, 0.0, 15.58], [-1.89, 4.0, 16.91], [-1.89, 1.33, 16.91], [-3.77, 0.0, 18.25], [-1.89, 2.67, 18.25], [-3.77, 2.67, 18.25], [-1.85, 1.34, 19.59], [-1.92, 4.02, 19.56], [-3.78, 2.67, 20.92], [-1.88, 5.33, 20.9], [-3.77, 0.09, 20.9], [-1.98, 3.97, 22.2], [-1.79, 1.29, 22.29], [-3.78, 0.01, 23.47], [-1.85, 2.69, 23.6], [-3.77, 2.48, 23.53], [-2.1, 4.11, 24.82], [-5.66, 4.32, 6.55], [-7.55, 5.28, 7.51], [-5.66, 2.82, 7.62], [-7.55, 2.53, 7.45], [-5.66, 1.28, 8.76], [-5.66, 3.9, 9.08], [-0.0, 2.65, 10.26], [-5.66, 0.0, 10.23], [-7.55, 0.02, 10.23], [-5.66, 4.06, 11.64], [-5.66, 1.38, 11.53], [0.0, 0.0, 12.91], [-5.66, 2.67, 12.91], [0.0, 2.67, 12.91], [-5.66, 1.33, 14.24], [-5.66, 4.0, 14.24], [0.0, 2.67, 15.58], [-5.66, 0.0, 15.58], [0.0, 0.0, 15.58], [-5.66, 4.0, 16.91], [-5.66, 1.33, 16.91], [0.0, 0.0, 18.25], [-5.66, 2.67, 18.25], [0.0, 2.67, 18.25], [-5.69, 1.35, 19.59], [-5.63, 4.02, 19.56], [-0.0, 2.67, 20.92], [-5.67, 5.33, 20.9], [-0.0, 5.25, 20.9], [-5.57, 3.97, 22.2], [-5.76, 1.29, 22.29], [-0.0, 5.32, 23.55], [-5.7, 2.69, 23.6], [-7.55, 2.84, 23.47], [-5.45, 4.11, 24.82], [-2.01, 4.33, 47.21], [-5.54, 4.33, 47.21], [-0.0, 3.1, 46.99], [-3.78, 1.0, 46.36], [-2.01, 0.33, 46.01], [-5.55, 0.33, 46.01], [-0.0, 0.5, 46.4], [-6.01, 2.2, 45.18], [-1.54, 2.2, 45.18], [-5.31, 4.86, 44.35], [-2.24, 4.86, 44.35], [-3.78, 2.73, 43.54], [-1.83, 3.04, 43.55], [-5.72, 3.04, 43.55], [-0.0, 3.7, 43.38], [-3.78, 0.39, 42.44], [-1.61, 1.67, 42.21], [-5.94, 1.66, 42.21], [-2.16, 4.08, 41.67], [-5.4, 4.08, 41.68], [-0.0, 0.01, 41.44], [-3.77, 2.06, 40.51], [-1.92, 2.69, 40.35], [-5.6, 2.69, 40.35], [-7.55, 3.06, 40.32], [-6.06, 0.93, 39.51], [-1.49, 0.92, 39.51], [-5.26, 3.59, 38.72], [-2.29, 3.6, 38.72], [-3.77, 0.39, 37.91], [-1.82, 0.02, 37.88], [-5.69, 0.02, 37.88], [-7.54, 4.73, 37.71], [-3.78, 2.68, 36.79], [-1.62, 1.41, 36.55], [-5.93, 1.41, 36.55], [-2.15, 4.34, 36.02], [-5.39, 4.34, 36.02], [-7.55, 3.07, 35.78], [-3.78, 1.02, 34.86], [-1.95, 0.39, 34.69], [-5.63, 0.39, 34.69], [-0.0, 0.03, 34.66], [-6.06, 2.16, 33.85], [-1.49, 2.15, 33.85], [-5.26, 4.82, 33.06], [-2.29, 4.83, 33.06], [-3.78, 2.7, 32.26], [-1.86, 3.06, 32.22], [-5.73, 3.07, 32.22], [-0.01, 3.69, 32.06], [-3.78, 0.4, 31.13], [-1.62, 1.67, 30.89], [-5.93, 1.67, 30.89], [-2.16, 4.1, 30.39], [-5.4, 4.1, 30.39], [-0.0, 0.02, 30.04], [-3.78, 2.05, 29.14], [-1.92, 2.69, 29.07], [-5.63, 2.69, 29.07], [-0.0, 3.02, 29.08], [-6.03, 1.04, 28.01], [-1.52, 1.04, 28.01], [-5.34, 3.79, 27.58], [-2.21, 3.79, 27.57], [-3.77, 0.27, 26.33], [-1.82, 0.03, 26.4], [-5.73, 0.03, 26.4], [-0.0, 4.87, 26.15], [-3.78, 2.71, 26.05], [-1.75, 1.39, 25.02], [-5.8, 1.39, 25.02]], "relaxed_positions_A": [[-1.89, 4.32, 6.55], [-3.77, 5.28, 7.51], [-1.89, 2.82, 7.62], [-3.77, 2.53, 7.45], [-1.89, 1.28, 8.76], [-1.89, 3.9, 9.08], [-3.78, 2.65, 10.26], [-1.89, 0.0, 10.23], [-3.77, 0.02, 10.23], [-1.89, 4.06, 11.64], [-1.89, 1.38, 11.53], [-3.77, 0.0, 12.91], [-1.89, 2.67, 12.91], [-3.77, 2.67, 12.91], [-1.89, 1.33, 14.24], [-1.89, 4.0, 14.24], [-3.77, 2.67, 15.58], [-1.89, 0.0, 15.58], [-3.77, 0.0, 15.58], [-1.89, 4.0, 16.91], [-1.89, 1.33, 16.91], [-3.77, 0.0, 18.25], [-1.89, 2.67, 18.25], [-3.77, 2.67, 18.25], [-1.85, 1.35, 19.61], [-1.93, 4.02, 19.57], [-3.77, 2.68, 20.92], [-1.88, 5.33, 20.92], [-3.78, 0.11, 20.92], [-1.99, 3.97, 22.22], [-1.78, 1.29, 22.32], [-3.78, 0.01, 23.5], [-1.85, 2.69, 23.63], [-3.77, 2.47, 23.55], [-2.11, 4.12, 24.84], [-5.66, 4.32, 6.55], [-7.55, 5.28, 7.51], [-5.66, 2.82, 7.62], [-7.55, 2.53, 7.45], [-5.66, 1.28, 8.76], [-5.66, 3.9, 9.08], [-0.0, 2.65, 10.26], [-5.66, 0.0, 10.23], [-7.55, 0.02, 10.23], [-5.66, 4.06, 11.64], [-5.66, 1.38, 11.53], [0.0, 0.0, 12.91], [-5.66, 2.67, 12.91], [0.0, 2.67, 12.91], [-5.66, 1.33, 14.24], [-5.66, 4.0, 14.24], [0.0, 2.67, 15.58], [-5.66, 0.0, 15.58], [0.0, 0.0, 15.58], [-5.66, 4.0, 16.91], [-5.66, 1.33, 16.91], [0.0, 0.0, 18.25], [-5.66, 2.67, 18.25], [0.0, 2.67, 18.25], [-5.7, 1.35, 19.61], [-5.62, 4.02, 19.57], [-0.0, 2.67, 20.93], [-5.67, 5.33, 20.92], [-0.0, 5.24, 20.92], [-5.56, 3.97, 22.22], [-5.77, 1.29, 22.32], [-0.0, 5.32, 23.57], [-5.7, 2.69, 23.63], [-7.55, 2.86, 23.5], [-5.44, 4.12, 24.84], [-2.01, 4.32, 47.23], [-5.54, 4.33, 47.24], [-0.0, 3.1, 47.02], [-3.77, 1.0, 46.39], [-2.0, 0.33, 46.03], [-5.55, 0.33, 46.04], [-0.0, 0.49, 46.43], [-6.01, 2.2, 45.21], [-1.54, 2.2, 45.21], [-5.31, 4.86, 44.38], [-2.24, 4.86, 44.38], [-3.77, 2.72, 43.56], [-1.83, 3.03, 43.57], [-5.72, 3.03, 43.57], [0.0, 3.7, 43.41], [-3.77, 0.39, 42.47], [-1.61, 1.66, 42.24], [-5.93, 1.66, 42.24], [-2.16, 4.08, 41.7], [-5.4, 4.07, 41.7], [-0.0, 0.01, 41.46], [-3.77, 2.06, 40.54], [-1.92, 2.69, 40.37], [-5.6, 2.68, 40.37], [-7.55, 3.05, 40.34], [-6.06, 0.92, 39.53], [-1.49, 0.92, 39.54], [-5.26, 3.59, 38.74], [-2.29, 3.59, 38.74], [-3.77, 0.39, 37.94], [-1.82, 0.02, 37.91], [-5.69, 0.02, 37.91], [-7.54, 4.73, 37.74], [-3.77, 2.68, 36.81], [-1.62, 1.41, 36.58], [-5.93, 1.41, 36.58], [-2.15, 4.34, 36.05], [-5.39, 4.34, 36.04], [-7.55, 3.07, 35.81], [-3.78, 1.02, 34.88], [-1.95, 0.39, 34.72], [-5.63, 0.38, 34.72], [-0.0, 0.02, 34.69], [-6.06, 2.15, 33.88], [-1.49, 2.15, 33.87], [-5.26, 4.82, 33.09], [-2.29, 4.83, 33.09], [-3.78, 2.69, 32.28], [-1.86, 3.05, 32.25], [-5.73, 3.06, 32.25], [-0.01, 3.69, 32.08], [-3.77, 0.4, 31.16], [-1.62, 1.67, 30.92], [-5.93, 1.67, 30.92], [-2.16, 4.09, 30.42], [-5.4, 4.09, 30.42], [-0.0, 0.01, 30.09], [-3.78, 2.05, 29.15], [-1.92, 2.68, 29.09], [-5.63, 2.68, 29.09], [-0.0, 3.04, 29.1], [-6.05, 1.02, 28.07], [-1.5, 1.02, 28.07], [-5.34, 3.77, 27.59], [-2.21, 3.77, 27.58], [-3.78, 0.28, 26.39], [-1.82, 0.03, 26.44], [-5.73, 0.03, 26.44], [-0.0, 4.87, 26.18], [-3.78, 2.71, 26.07], [-1.74, 1.4, 25.06], [-5.81, 1.4, 25.06]], "largest_force_eV_per_A": 0.009}, "notes_on_the_results": {"warnings": ["LaAlO₃'s bare levels, and so the dipole, are those of its partly filled plane, and may be far from a real surface's. So may the line-up, where the crystals hardly bond.", "In the slab of SrTa₂O₆, the elements' potentials have shifted from the bulk's by amounts that differ by 0.60 eV, and their mean places its edges."]}, "run_times": ["structure search with the learned potential PET-MAD and D3 (142 atoms): 350 s on 16 vCPUs (AMD EPYC).", "r²SCAN+rVV10 potentials and edges of a bulk crystal in our DFT code, 2 runs (5 to 36 atoms): 4 to 10 s each on 16 vCPUs (AMD EPYC).", "HSE06 band edges of a bulk crystal in our DFT code (5 atoms): 5 s on 16 vCPUs (AMD EPYC).", "HSE06 band edges of a bulk crystal in our DFT code (36 atoms): 20 s on 60 vCPUs (AMD EPYC).", "r²SCAN+rVV10 relaxation of a slab in our DFT code, 3 runs (70 to 142 atoms): 64 to 583 s each on 16 vCPUs (Intel Xeon).", "r²SCAN+rVV10 single point of a slab in our DFT code, 3 runs (70 to 142 atoms): 91 to 156 s each on 16 vCPUs (Intel Xeon)."]}